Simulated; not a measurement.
{"formula": "La3SnO3", "space_group": "C2/m", "property": "lattice thermal conductivity", "of": {"temperature_K": 300}, "method": {"name": "harmonic phonons by finite displacements in r²SCAN", "program": "Our DFT code for the forces and phonopy 4.13 for the interpolation, with our own scripts for the force constants and sums", "known_error": "In our tests of r²SCAN, 11 of 136 crystals with a measured structure had an imaginary mode, and in 7 crystals whose lowest mode was at 20i to 73i cm⁻¹, VASP's lay within 9 cm⁻¹ of it."}, "notes": ["Those differ slightly, which adds to the error of any difference between the runs, and can by itself fail a check.", "The electrons are smeared by 0.15 eV, which weakens any anomaly that comes from the Fermi surface.", "The k-points can move a metal's low modes far: in our tests a denser mesh raised one by half in one metal, and made a large imaginary one real in another.", "The spectrum is that of this magnetic state, and weak moments that the real metal lacks could hide an instability.", "Wavevectors q are in the reciprocal axes of the conventional cell.", "The values leave out spin–orbit coupling.", "The remaining notes are on the crystal's structure and ground state.", "Without a U, r²SCAN can turn an insulating oxide or halide with moments into a metal."], "caution": "Some of these results are doubtful; see the notes after them.", "values": {"conductivity_W_per_m_K": null}, "structure": {"cell": {"a": 14.473, "b": 4.007, "c": 12.635, "beta": 120.36}, "sites": [["La", "4i", 0.1264, 0, 0.3985], ["La", "4i", 0.1228, 0, 0.9389], ["La", "4i", 0.3444, 0, 0.2962], ["Sn", "4i", 0.3874, 0, 0.8309], ["O", "4i", 0.0628, 0, 0.6925], ["O", "4i", 0.3084, 0, 0.0939], ["O", "4i", 0.3336, 0, 0.4858]], "relaxed_in": "r²SCAN", "starting_structure": "a guess, made by putting other elements into another crystal's structure, and relaxing or resizing it with learned potentials"}, "ground_state": {"method": "r²SCAN", "program": "our DFT code", "energy_above_hull_meV_per_atom": 0, "magnetic_order": "ferromagnetic", "kind_of_order_is_decided_in_this_method": false}, "notes_on_the_results": {"notes": ["No conductivity was calculated, since the Boltzmann equation needs every phonon to be real.", "There are imaginary modes at 1 of the 6 wavevectors that were calculated. The lowest calculated mode is 26i cm⁻¹ at the zone-boundary point q = (1, 0, 0). It has 48% of its kinetic energy on La and 47% on Sn. Sn moves furthest. So in r²SCAN the crystal would distort at 0 K, but that functional can invent such a mode in a magnetic metal. In our test it gave a stable ferromagnet (hcp Co) a mode of about 250i cm⁻¹ in two codes, where PBEsol has a real one at 266 cm⁻¹.", "The remaining notes are on the crystal's structure and ground state.", "The magnetic order is undecided, since a rougher run with opposed spins, which are slight within the atomic spheres, ended near or below parallel spins and wasn't followed up. DFT often gives a metal weak moments that the real one lacks, so this one's may not be real."]}, "run_times": {"this_property": ["Our DFT code, r²SCAN single point, 119 runs (spin-polarised): from 39 s (14 atoms, 160 k-points) to 5.9 min (28 atoms, 80 k-points) on 16 vCPUs (AMD EPYC), summing to 5.5 h.", "Our DFT code, r²SCAN single point, 15 runs (28 atoms, 216 k-points, spin-polarised): 17 to 24 min each on 16 vCPUs (AMD EPYC), summing to 4.7 h.", "phonopy, phonon spectrum and thermal properties from given force constants (14 atoms): 3 s on 4 vCPUs (AMD EPYC).", "phonopy, phonon density of states from given force constants (14 atoms): 2 s on 4 vCPUs (AMD EPYC).", "Together these used 164 vCPU-hours."]}}